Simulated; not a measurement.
{"material": "R-3m Bi₂Se₃(0001) on P4₂/mmc PtS(100)", "family": "junctions of semiconductors and insulators", "design": {"substrate": "PtS", "film": "Bi2Se3", "fit": 1}, "method": "One abrupt interface between two stoichiometric slabs in vacuum, at 0 K, with the film strained to the substrate. Indices are on the axes of each space group's standard setting. Each crystal was relaxed beforehand in r²SCAN+rVV10 in VASP. The learned potential PET-MAD ranked its faces and endings, and with D3 chose the arrangement, and but for magnetic metals and some other magnets set the film's thinning and inner displacements and each slab's far face, which DFT holds as they are. r²SCAN+rVV10 in our DFT code (PAW, 480 eV, dipole correction) relaxed up to 6 Å on each side of the interface, and the same atoms of each slab alone, for up to three pairs of endings. The values are those of the pair with the highest work of separation less the cost of its two cuts, which is the potential's less what the bare slabs gain in DFT. Band edges are those of the unstrained bulk crystals in HSE06, plus any spin–orbit shift, lined up by the atoms' potentials in each slab's middle, and followed to the interface along any field there. The spin–orbit shifts of Bi₂Se₃ are HSE06's own, on that build. They're how far the whole zone's edges move, against the mean potential, when the coupling is turned on. The spin–orbit shifts of PtS are from r²SCAN in VASP.", "check_against_measurements": {"summary": "The valence offsets were compared with published measurements on 103 pairs, whatever face was measured, and the conduction offsets on 40, many of them derived from measured gaps. They were 0.91 and 0.93 eV off (root mean square). Half of the valence offsets were within 0.38 eV, but 19 missed by over 1 eV, and the worst by 3.9 eV. Sorted afterwards, those with a face that is said to be made neutral by a partly filled plane, or with a warning of a field, did no better than predicting no change, and those with a gap of over 6 eV were about 1.2 eV off. The work and the dipole are unchecked. About a fifth of the library was added after this comparison: most of its magnets, ordered alloys and semimetals, every crystal of over 24 atoms, and those with Pr, Nd or a noble gas.", "properties": {"valence offset": {"bar": "missed, with a mean error in a change of 0.92 eV, against a bar of 0.35 and 1.76 for predicting no change", "least_change_taken_as_resolved": "0.95 eV"}, "conduction offset": {"bar": "missed, with a mean error in a change of 0.70 eV, against a bar of 0.35 and 1.42 for predicting no change", "least_change_taken_as_resolved": "0.95 eV"}}}, "known_limit": "Our DFT code often warns that a k-mesh, which is shifted off Γ, lacks the crystal's symmetry. For 107 bulk crystals with that warning, the HSE06 gaps were within 0.1 eV of VASP's. Its effect on the slabs is untested.", "warnings": ["Nothing tests how far the two crystals would react in time, or whether this interface could be grown. Other faces, endings or oxygen contents can give very different values."], "caution": "Some of these results are doubtful; see the notes after them.", "substrate": {"formula": "PtS", "space_group": "P4_2/mmc", "lattice_lengths_A": [3.476, 3.476, 6.121], "face": "(100)", "cells_in_the_ending": 2, "outer_planes_before_relaxing": "Pt, Pt₂S₄ at 1.7 Å", "on_the_relaxed_bare_face": "each element's outermost atom lies at a depth of 0.0 Å for Pt and 1.4 Å for S", "hse06_gap_eV": 1.54, "r2scan_rvv10_gap_without_spin_orbit_coupling_eV": 0.8, "spin_orbit_coupling_included": true, "bare_ionisation_energy_eV": 5.45, "bare_electron_affinity_eV": 3.91}, "film": {"formula": "Bi2Se3", "space_group": "R-3m", "lattice_lengths_A": [4.148, 4.148, 29.205], "face": "(0001)", "cells_in_the_ending": 1, "outer_planes_before_relaxing": "Se, Bi at 1.6 Å", "on_the_relaxed_bare_face": "each element's outermost atom lies at a depth of 0.0 Å for Se and 1.6 Å for Bi", "note": "The lattice lengths are the unstrained crystal's, and the bare levels the strained film's.", "hse06_gap_eV": null, "r2scan_rvv10_gap_without_spin_orbit_coupling_eV": 0.57, "spin_orbit_coupling_included": true, "bare_ionisation_energy_eV": null, "bare_electron_affinity_eV": null}, "fit": "6 cells of Bi₂Se₃(0001) on 4 of PtS(100), with [10-10] along [010], in 85.1 Å² and 202 atoms; the film is strained by −1.6% and −3.2% in the plane and +2.5% along its normal", "values": {"valence_offset_eV": null, "conduction_offset_eV": null, "work_of_separation_J_per_m2": 0.8, "shortest_distance_across_A": 2.59, "interface_dipole_eV": null, "alignment": null}, "standard_errors": {"valence_offset_eV": null, "conduction_offset_eV": null, "interface_dipole_eV": null}, "definitions": {"valence_offset_eV": "The film's valence edge less the substrate's.", "conduction_offset_eV": "The film's conduction edge less the substrate's.", "work_of_separation_J_per_m2": "The energy to part the interface into two relaxed slabs, with the film still strained.", "shortest_distance_across_A": "The shortest distance between an atom of the substrate and one of the film.", "interface_dipole_eV": "How far joining raises the film's levels against the substrate's, from where a common vacuum level puts them.", "standard_errors": "Rough allowances for tied endings, a field in a slab, charge in r²SCAN's bands or a semimetal's gap on the k-mesh. They aren't statistical, and leave out the method's own error."}, "search": ["the learned potential PET-MAD, with D3's dispersion, relaxed 32 placings of 2 pairs of endings, and has a work of separation of 0.89 J/m² for this one", "PtS(100) is made neutral by a partly filled outer plane, and ends, before relaxing and in 2 cells of its face, in Pt, Pt₂S₄ at 1.7 Å", "Bi₂Se₃ ends, before relaxing and in one cell of its face, in Se, Bi at 1.6 Å"], "other_endings": null, "bonding": "shortest distance across 2.59 Å (Se–Pt, the film's atom first); contacts within 1.17 times their covalent radii and 0.7 Å of both atoms' shortest: Se–Pt 7.0 per nm² at 2.59–2.77 Å", "structure": {"cell_A": [[6.953, 0.0, 0.0], [0.0, 12.243, 0.0], [0.0, 0.0, 67.2]], "symbols": "Pt Pt S S Pt S S Pt Pt Pt S S Pt S S Pt Pt Pt S S Pt S S Pt Pt Pt S S Pt S S Pt Pt Pt S S Pt S S Pt Pt Pt S S Pt S S Pt Pt Pt S S Pt S S Pt Pt Pt S S Pt S S Pt Pt Pt S S Pt S S Pt Pt Pt S S Pt S S Pt Pt Pt S S Pt S S Pt Pt Pt S S Pt S S Pt Pt Pt S S Pt S S Pt Pt Pt S S Pt S S Pt Se Bi Se Bi Se Se Bi Se Bi Se Se Bi Se Bi Se Se Bi Se Bi Se Se Bi Se Bi Se Se Bi Se Bi Se Se Bi Se Bi Se Se Bi Se Bi Se Se Bi Se Bi Se Se Bi Se Bi Se Se Bi Se Bi Se Se Bi Se Bi Se Se Bi Se Bi Se Se Bi Se Bi Se Se Bi Se Bi Se Se Bi Se Bi Se Se Bi Se Bi Se Se Bi Se Bi Se", "substrate_atoms": 112, "positions_from_the_learned_potential_A": [[6.9, 9.18, 7.37], [1.73, 0.01, 8.94], [6.95, 10.76, 8.94], [6.95, 7.59, 8.94], [1.73, 6.1, 8.93], [6.95, 4.58, 8.78], [6.95, 1.53, 8.78], [6.95, 9.18, 10.61], [6.95, 3.06, 10.51], [1.74, 0.01, 12.3], [0.0, 10.73, 12.32], [0.0, 7.63, 12.32], [1.74, 6.11, 12.3], [0.0, 4.58, 12.27], [0.0, 1.54, 12.27], [0.0, 9.18, 14.02], [0.0, 3.06, 14.02], [1.74, 0.0, 15.76], [0.0, 10.71, 15.76], [0.0, 7.65, 15.76], [1.74, 6.12, 15.76], [0.0, 4.59, 15.76], [0.0, 1.53, 15.76], [0.0, 9.18, 17.5], [0.0, 3.06, 17.5], [1.74, 0.0, 19.23], [0.0, 10.71, 19.23], [0.0, 7.65, 19.23], [1.74, 6.12, 19.23], [0.0, 4.59, 19.23], [0.0, 1.53, 19.23], [0.0, 9.18, 20.97], [0.0, 3.06, 20.97], [1.74, 0.0, 22.71], [0.0, 10.71, 22.71], [0.0, 7.65, 22.71], [1.74, 6.12, 22.71], [0.0, 4.59, 22.71], [0.0, 1.53, 22.71], [0.0, 9.18, 24.45], [0.0, 3.06, 24.45], [1.74, 12.23, 26.16], [0.01, 10.7, 26.2], [0.0, 7.67, 26.2], [1.74, 6.14, 26.16], [0.01, 4.61, 26.15], [0.01, 1.51, 26.15], [0.03, 9.19, 27.97], [0.04, 3.07, 27.86], [1.75, 0.02, 29.59], [0.0, 10.73, 29.67], [6.95, 7.65, 29.67], [1.74, 6.12, 29.58], [0.0, 4.62, 29.54], [0.0, 1.52, 29.55], [6.52, 3.08, 31.22], [3.42, 9.18, 7.37], [5.21, 0.01, 8.94], [3.47, 10.76, 8.94], [3.47, 7.59, 8.94], [5.21, 6.1, 8.93], [3.47, 4.58, 8.78], [3.47, 1.53, 8.78], [3.48, 9.18, 10.61], [3.47, 3.06, 10.51], [5.22, 0.01, 12.3], [3.48, 10.73, 12.32], [3.48, 7.63, 12.32], [5.22, 6.11, 12.3], [3.48, 4.58, 12.27], [3.48, 1.54, 12.27], [3.48, 9.18, 14.02], [3.48, 3.06, 14.02], [5.21, 0.0, 15.76], [3.48, 10.71, 15.76], [3.48, 7.65, 15.76], [5.21, 6.12, 15.76], [3.48, 4.59, 15.76], [3.48, 1.53, 15.76], [3.48, 9.18, 17.5], [3.48, 3.06, 17.5], [5.21, 0.0, 19.23], [3.48, 10.71, 19.23], [3.48, 7.65, 19.23], [5.21, 6.12, 19.23], [3.48, 4.59, 19.23], [3.48, 1.53, 19.23], [3.48, 9.18, 20.97], [3.48, 3.06, 20.97], [5.21, 0.0, 22.71], [3.48, 10.71, 22.71], [3.48, 7.65, 22.71], [5.21, 6.12, 22.71], [3.48, 4.59, 22.71], [3.48, 1.53, 22.71], [3.48, 9.18, 24.45], [3.48, 3.06, 24.45], [5.22, 12.23, 26.18], [3.48, 10.7, 26.2], [3.48, 7.67, 26.2], [5.22, 6.14, 26.18], [3.48, 4.61, 26.15], [3.48, 1.52, 26.15], [3.46, 9.19, 27.96], [3.44, 3.07, 27.86], [5.22, 0.0, 29.46], [3.49, 10.73, 29.67], [3.49, 7.65, 29.67], [5.22, 6.14, 29.45], [3.48, 4.63, 29.54], [3.49, 1.51, 29.54], [3.88, 3.08, 31.23], [6.5, 7.2, 59.83], [4.17, 7.2, 58.24], [5.31, 5.15, 56.26], [2.98, 5.15, 54.3], [4.12, 7.19, 52.69], [5.31, 5.15, 49.89], [2.98, 5.15, 48.28], [4.14, 7.19, 46.3], [5.29, 5.15, 44.32], [2.96, 5.15, 42.72], [4.15, 7.19, 39.92], [5.3, 5.15, 38.31], [2.96, 5.18, 36.32], [4.09, 7.24, 34.29], [5.3, 4.92, 32.65], [6.5, 11.28, 59.83], [4.17, 11.28, 58.24], [5.31, 9.23, 56.26], [2.98, 9.23, 54.3], [4.12, 11.27, 52.69], [5.31, 9.23, 49.89], [2.98, 9.23, 48.28], [4.14, 11.27, 46.3], [5.29, 9.23, 44.32], [2.96, 9.23, 42.72], [4.15, 11.27, 39.92], [5.3, 9.23, 38.31], [3.02, 9.22, 36.17], [4.09, 11.2, 34.29], [5.21, 9.22, 32.64], [3.02, 9.24, 59.83], [0.69, 9.24, 58.24], [1.83, 7.19, 56.26], [6.45, 7.19, 54.3], [0.65, 9.23, 52.69], [1.84, 7.19, 49.89], [6.46, 7.19, 48.28], [0.66, 9.23, 46.3], [1.82, 7.19, 44.32], [6.44, 7.19, 42.72], [0.68, 9.23, 39.92], [1.83, 7.19, 38.31], [6.45, 7.2, 36.32], [0.57, 9.22, 34.26], [1.77, 7.15, 32.72], [6.5, 3.12, 59.83], [4.17, 3.11, 58.24], [5.31, 1.07, 56.26], [2.98, 1.07, 54.3], [4.12, 3.11, 52.69], [5.31, 1.07, 49.89], [2.98, 1.07, 48.28], [4.14, 3.11, 46.3], [5.29, 1.07, 44.32], [2.96, 1.07, 42.72], [4.15, 3.11, 39.92], [5.3, 1.07, 38.31], [2.95, 1.03, 36.32], [4.14, 3.1, 34.52], [5.29, 1.26, 32.65], [3.02, 1.08, 59.83], [0.69, 1.07, 58.24], [1.83, 11.27, 56.26], [6.45, 11.27, 54.3], [0.65, 1.07, 52.69], [1.84, 11.27, 49.89], [6.46, 11.27, 48.28], [0.66, 1.07, 46.3], [1.82, 11.27, 44.32], [6.44, 11.27, 42.72], [0.68, 1.07, 39.92], [1.83, 11.27, 38.31], [6.44, 11.25, 36.32], [0.68, 1.02, 34.43], [1.77, 11.31, 32.73], [3.02, 5.16, 59.83], [0.69, 5.16, 58.24], [1.83, 3.11, 56.26], [6.45, 3.11, 54.3], [0.65, 5.15, 52.69], [1.84, 3.11, 49.89], [6.46, 3.11, 48.28], [0.66, 5.15, 46.3], [1.82, 3.11, 44.32], [6.44, 3.11, 42.72], [0.68, 5.15, 39.92], [1.83, 3.11, 38.31], [6.45, 3.11, 36.35], [0.68, 5.19, 34.42], [1.79, 3.1, 32.78]], "relaxed_positions_A": [[6.9, 9.18, 7.37], [1.73, 0.01, 8.94], [6.95, 10.76, 8.94], [6.95, 7.59, 8.94], [1.73, 6.1, 8.93], [6.95, 4.58, 8.78], [6.95, 1.53, 8.78], [6.95, 9.18, 10.61], [6.95, 3.06, 10.51], [1.74, 0.01, 12.3], [0.0, 10.73, 12.32], [0.0, 7.63, 12.32], [1.74, 6.11, 12.3], [0.0, 4.58, 12.27], [0.0, 1.54, 12.27], [0.0, 9.18, 14.02], [0.0, 3.06, 14.02], [1.74, 0.0, 15.76], [0.0, 10.71, 15.76], [0.0, 7.65, 15.76], [1.74, 6.12, 15.76], [0.0, 4.59, 15.76], [0.0, 1.53, 15.76], [0.0, 9.18, 17.5], [0.0, 3.06, 17.5], [1.74, 0.0, 19.23], [0.0, 10.71, 19.23], [0.0, 7.65, 19.23], [1.74, 6.12, 19.23], [0.0, 4.59, 19.23], [0.0, 1.53, 19.23], [0.0, 9.18, 20.97], [0.0, 3.06, 20.97], [1.74, 0.0, 22.71], [0.0, 10.71, 22.71], [0.0, 7.65, 22.71], [1.74, 6.12, 22.71], [0.0, 4.59, 22.71], [0.0, 1.53, 22.71], [0.0, 9.18, 24.45], [0.0, 3.06, 24.45], [1.74, 12.23, 26.16], [0.01, 10.7, 26.21], [0.0, 7.67, 26.21], [1.74, 6.13, 26.16], [0.01, 4.61, 26.15], [0.01, 1.51, 26.15], [0.04, 9.18, 27.98], [0.05, 3.06, 27.87], [1.76, 0.04, 29.61], [0.01, 10.74, 29.68], [6.96, 7.63, 29.68], [1.75, 6.09, 29.61], [0.01, 4.61, 29.56], [0.02, 1.52, 29.57], [6.55, 3.08, 31.23], [3.42, 9.18, 7.37], [5.21, 0.01, 8.94], [3.47, 10.76, 8.94], [3.47, 7.59, 8.94], [5.21, 6.1, 8.93], [3.47, 4.58, 8.78], [3.47, 1.53, 8.78], [3.48, 9.18, 10.61], [3.47, 3.06, 10.51], [5.22, 0.01, 12.3], [3.48, 10.73, 12.32], [3.48, 7.63, 12.32], [5.22, 6.11, 12.3], [3.48, 4.58, 12.27], [3.48, 1.54, 12.27], [3.48, 9.18, 14.02], [3.48, 3.06, 14.02], [5.21, 0.0, 15.76], [3.48, 10.71, 15.76], [3.48, 7.65, 15.76], [5.21, 6.12, 15.76], [3.48, 4.59, 15.76], [3.48, 1.53, 15.76], [3.48, 9.18, 17.5], [3.48, 3.06, 17.5], [5.21, 0.0, 19.23], [3.48, 10.71, 19.23], [3.48, 7.65, 19.23], [5.21, 6.12, 19.23], [3.48, 4.59, 19.23], [3.48, 1.53, 19.23], [3.48, 9.18, 20.97], [3.48, 3.06, 20.97], [5.21, 0.0, 22.71], [3.48, 10.71, 22.71], [3.48, 7.65, 22.71], [5.21, 6.12, 22.71], [3.48, 4.59, 22.71], [3.48, 1.53, 22.71], [3.48, 9.18, 24.45], [3.48, 3.06, 24.45], [5.22, 12.23, 26.19], [3.48, 10.7, 26.21], [3.47, 7.67, 26.21], [5.22, 6.13, 26.2], [3.47, 4.61, 26.15], [3.48, 1.51, 26.15], [3.45, 9.18, 27.99], [3.44, 3.06, 27.87], [5.23, 0.02, 29.47], [3.5, 10.74, 29.68], [3.49, 7.63, 29.68], [5.23, 6.1, 29.47], [3.49, 4.61, 29.56], [3.5, 1.52, 29.55], [3.85, 3.06, 31.25], [6.51, 7.19, 59.86], [4.18, 7.19, 58.27], [5.32, 5.15, 56.3], [2.99, 5.14, 54.34], [4.13, 7.19, 52.73], [5.32, 5.15, 49.93], [3.0, 5.15, 48.32], [4.15, 7.18, 46.34], [5.3, 5.14, 44.36], [2.97, 5.14, 42.75], [4.16, 7.19, 39.95], [5.31, 5.15, 38.34], [2.96, 5.18, 36.36], [4.07, 7.23, 34.27], [5.29, 4.95, 32.66], [6.51, 11.27, 59.86], [4.18, 11.27, 58.27], [5.32, 9.23, 56.3], [2.99, 9.23, 54.34], [4.13, 11.27, 52.73], [5.32, 9.23, 49.93], [3.0, 9.23, 48.32], [4.15, 11.27, 46.34], [5.3, 9.23, 44.36], [2.97, 9.23, 42.75], [4.16, 11.27, 39.95], [5.31, 9.23, 38.34], [3.01, 9.22, 36.2], [4.07, 11.2, 34.28], [5.2, 9.22, 32.63], [3.03, 9.23, 59.86], [0.7, 9.23, 58.27], [1.85, 7.19, 56.3], [6.46, 7.19, 54.34], [0.66, 9.23, 52.73], [1.85, 7.19, 49.93], [6.47, 7.19, 48.32], [0.67, 9.22, 46.34], [1.83, 7.19, 44.36], [6.45, 7.19, 42.75], [0.69, 9.23, 39.95], [1.84, 7.19, 38.34], [6.43, 7.2, 36.38], [0.56, 9.22, 34.3], [1.74, 7.16, 32.75], [6.51, 3.11, 59.86], [4.18, 3.11, 58.27], [5.32, 1.07, 56.3], [2.99, 1.06, 54.34], [4.13, 3.1, 52.73], [5.32, 1.06, 49.93], [3.0, 1.06, 48.32], [4.15, 3.1, 46.34], [5.3, 1.06, 44.36], [2.97, 1.06, 42.75], [4.16, 3.11, 39.95], [5.31, 1.06, 38.34], [2.95, 1.03, 36.35], [4.13, 3.11, 34.54], [5.26, 1.24, 32.66], [3.03, 1.07, 59.86], [0.7, 1.07, 58.27], [1.85, 11.27, 56.3], [6.46, 11.27, 54.34], [0.66, 1.06, 52.73], [1.85, 11.27, 49.93], [6.47, 11.27, 48.32], [0.67, 1.06, 46.34], [1.83, 11.27, 44.36], [6.45, 11.27, 42.75], [0.69, 1.06, 39.95], [1.84, 11.27, 38.34], [6.43, 11.26, 36.38], [0.65, 1.03, 34.47], [1.74, 11.3, 32.75], [3.03, 5.15, 59.86], [0.7, 5.15, 58.27], [1.85, 3.11, 56.3], [6.46, 3.1, 54.34], [0.66, 5.14, 52.73], [1.85, 3.11, 49.93], [6.47, 3.1, 48.32], [0.67, 5.14, 46.34], [1.83, 3.1, 44.36], [6.45, 3.1, 42.75], [0.69, 5.15, 39.95], [1.84, 3.1, 38.34], [6.47, 3.1, 36.43], [0.64, 5.18, 34.47], [1.79, 3.11, 32.81]], "largest_force_eV_per_A": 0.039}, "notes_on_the_results": {"warnings": ["Alone, the slab of PtS has states deep in its gap, as a face that isn't fully reconstructed does. Its bare levels, the dipole and the work may therefore be far from a real surface's, and so may the line-up where the crystals hardly bond.", "Over the whole zone, and with spin–orbit coupling, HSE06 leaves Bi₂Se₃ next to no gap, so it has no band edges to line up."], "why_null": "Values of hse06_gap_eV, bare_ionisation_energy_eV, bare_electron_affinity_eV, valence_offset_eV, conduction_offset_eV, alignment, other_endings and interface_dipole_eV that aren't known to be sound are left out."}, "run_times": ["structure search with the learned potential PET-MAD and D3 (202 atoms): 324 s on 16 vCPUs (AMD EPYC).", "r²SCAN+rVV10 potentials and edges of a bulk crystal in our DFT code, 2 runs (4 to 5 atoms): 8 to 10 s each on 16 vCPUs (Intel Xeon).", "HSE06 band edges of a bulk crystal in our DFT code, 2 runs (4 to 5 atoms): 8 to 9 s each on 16 vCPUs (AMD EPYC, Intel Xeon).", "r²SCAN+rVV10 relaxation of a slab in our DFT code, 5 runs (90 to 202 atoms): 45 to 800 s each on 16 vCPUs (AMD EPYC, Intel Xeon).", "r²SCAN+rVV10 single point of a slab in our DFT code, 5 runs (90 to 202 atoms): 63 to 493 s each on 16 vCPUs (AMD EPYC, Intel Xeon).", "HSE06 band edges of PtS, at listed points and over the zone, in our DFT code (4 atoms): 7 s on 16 vCPUs (AMD EPYC).", "HSE06 band edges of Bi₂Se₃, at listed points and over the zone, in our DFT code (5 atoms): 15 s on 16 vCPUs (AMD EPYC).", "HSE06 band edges of Bi₂Se₃ over the zone, without and with spin–orbit coupling, each started from r²SCAN, in our DFT code (5 atoms): 351 s on 16 vCPUs (Intel Xeon)."]}